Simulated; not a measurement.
{"material": "Pm-3n Mo₃Ga(110) on Imma Ca₃GeO(121)", "family": "metals on semiconductors and insulators", "design": {"substrate": "Ca3GeO", "film": "Mo3Ga", "fit": 1}, "method": "One abrupt interface between two stoichiometric slabs in vacuum, at 0 K, with the film strained to the substrate. Indices are on the axes of each space group's standard setting. Each crystal was relaxed beforehand in r²SCAN+rVV10 in VASP. The learned potential PET-MAD ranked its faces and endings, and with D3 chose the arrangement, and but for magnetic metals and some other magnets set the film's thinning and inner displacements and each slab's far face, which DFT holds as they are. r²SCAN+rVV10 in our DFT code (PAW, 480 eV, dipole correction) relaxed up to 6 Å on each side of the interface, and the same atoms of each slab alone, for up to three pairs of endings. The values are those of the pair with the highest work of separation less the cost of its two cuts, which is the potential's less what the bare slabs gain in DFT. Band edges are those of the unstrained bulk crystals in HSE06, plus any spin–orbit shift from r²SCAN in VASP, lined up by the atoms' potentials in each slab's middle, and followed to the interface along any field there.", "check_against_measurements": {"summary": "The barriers were compared with published measurements on 249 pairs, whatever face was measured and with a pair's two barriers related by its measured gap, and were 0.45 eV off for electrons and 0.53 for holes (root mean square), with the largest misses on wide gaps. Their differences between two substrates under one metal beat predicting none, though for electrons only narrowly without the gaps of over 5 eV, but those between two metals on one substrate didn't: they were 0.44 eV off against 0.38, though 70% of those measured at 0.2 eV or more had the right sign. The works were compared with those of 62 pairs, mostly from liquid drops on ceramics or glass and then raised by 28% (the median by which the solid metals' calculated surface energies exceed their liquids' measured surface tensions), and were 0.76 J/m² too high on average, most of all on nitrides, SiC and diamond, and their differences were worse than predicting none (1.04 against 0.54 J/m²). The dipole is unchecked. Where two metals' barriers were calculated to differ by 0.65 eV or more, the measured difference was typically a third of that, so a ranking of metals is the calculation's, and may not hold in real contacts. The 25 electron barriers that were calculated at 0.6 eV or less, with 1.5 eV or more for holes, were 0.5 eV too low on average. About a fifth of the library was added after this comparison: most of its magnets, ordered alloys and semimetals, every crystal of over 24 atoms, and those with Pr, Nd or a noble gas. Eleven electron barriers with those metals, seven of them Cr's, were then 0.77 eV off, or 0.43 without Cr on BN, which was 2.2 eV too low. Three more were stopped unfinished.", "properties": {"electron barrier": {"bar": "missed, with an error in a change of substrate of 0.63 eV, against a bar of 0.40 and 1.31 for predicting no change", "least_change_taken_as_resolved": "0.65 eV"}, "hole barrier": {"bar": "missed, with an error in a change of substrate of 0.80 eV, against a bar of 0.40 and 1.71 for predicting no change", "least_change_taken_as_resolved": "0.8 eV"}}, "failed": {"a barrier's change between two metals on one substrate": "an error of 0.44 eV, against a bar of 0.40 and 0.38 for predicting no change", "work of separation": "an error in a change of 1.04 J/m², against a bar of 0.45 and 0.54 for predicting no change"}}, "known_limit": "Against measurements of liquid metals on crystals with a gap, this method's works of separation did worse than predicting no change. They are those of ideal, clean faces, and can be many times the measured ones, above all on diamond, SiC and nitrides. Our DFT code often warns that a k-mesh, which is shifted off Γ, lacks the crystal's symmetry. For 107 bulk crystals with that warning, the HSE06 gaps were within 0.1 eV of VASP's. Its effect on the slabs is untested.", "warnings": ["Nothing tests how far the two crystals would react in time, or whether this interface could be grown. Other faces, endings or oxygen contents can give very different values."], "caution": "Some of these results are doubtful; see the notes after them.", "substrate": {"formula": "Ca3GeO", "space_group": "Imma", "lattice_lengths_A": [6.639, 9.387, 6.67], "face": "(121)", "cells_in_the_ending": 1, "outer_planes_before_relaxing": "Ca₂, Ca₂Ge₂O₂ at 1.5 Å (the cut goes through a plane of Ca₄, and leaves it partly filled, with Ca₂)", "on_the_relaxed_bare_face": "each element's outermost atom lies at a depth of 0.0 Å for Ca, 1.2 Å for O and 1.4 Å for Ge", "hse06_gap_eV": 0.61, "r2scan_rvv10_gap_without_spin_orbit_coupling_eV": 0.4, "spin_orbit_coupling_included": true, "bare_ionisation_energy_eV": 1.89, "bare_electron_affinity_eV": 1.28}, "film": {"formula": "Mo3Ga", "space_group": "Pm-3n", "lattice_lengths_A": [4.935, 4.935, 4.935], "face": "(110)", "cells_in_the_ending": 1, "outer_planes_before_relaxing": "Mo₂, Mo₂ at 0.9 Å, Mo₂ at 1.7 Å, Ga₂ at 2.6 Å", "on_the_relaxed_bare_face": "each element's outermost atom lies at a depth of 0.0 Å for Mo and 2.7 Å for Ga", "note": "The lattice lengths are the unstrained crystal's, and the bare levels the strained film's.", "bare_work_function_eV": 4.14}, "fit": "2 cells of Mo₃Ga(110) on 1 of Ca₃GeO(121), with [1-10] along [1-11], in 62.5 Å² and 134 atoms; the film is strained by −4.5% and −4.9% in the plane and +4.0% along its normal", "values": {"electron_barrier_eV": 0.74, "hole_barrier_eV": -0.13, "work_of_separation_J_per_m2": 2.17, "shortest_distance_across_A": 2.37, "interface_dipole_eV": 2.11}, "standard_errors": {"work_of_separation_J_per_m2": 0.01, "electron_barrier_eV": 0.2, "hole_barrier_eV": 0.2, "interface_dipole_eV": 0.2}, "definitions": {"electron_barrier_eV": "The substrate's conduction edge less the Fermi level.", "hole_barrier_eV": "The Fermi level less the substrate's valence edge.", "work_of_separation_J_per_m2": "The energy to part the interface into two relaxed slabs, with the film still strained.", "shortest_distance_across_A": "The shortest distance between an atom of the substrate and one of the film.", "interface_dipole_eV": "How far joining raises the film's levels against the substrate's, from where a common vacuum level puts them.", "standard_errors": "Rough allowances for tied endings, a field in a slab, charge in r²SCAN's bands or a semimetal's gap on the k-mesh. They aren't statistical, and leave out the method's own error."}, "search": ["the learned potential PET-MAD, with D3's dispersion, relaxed 64 placings of 6 pairs of endings, and has a work of separation of 2.41 J/m² for this one", "Ca₃GeO ends, before relaxing and in one cell of its face, in Ca₂, Ca₂Ge₂O₂ at 1.5 Å (the cut goes through a plane of Ca₄, and leaves it partly filled, with Ca₂)", "Mo₃Ga ends, before relaxing and in one cell of its face, in Mo₂, Mo₂ at 0.9 Å, Mo₂ at 1.7 Å, Ga₂ at 2.6 Å"], "other_endings": ["in the same DFT with Ca₃GeO ending in Ca₂, Ca₂Ge₂O₂ at 1.8 Å (the cut goes through a plane of Ca₄, and leaves it partly filled, with Ca₂), which ranks 0.07 J/m² behind: electron barrier 0.74 eV, hole barrier −0.13 eV, dipole +2.05 eV and work of separation 2.19 J/m², with a bare ionisation energy of 1.96 eV for Ca₃GeO and Mo–O nearest across (its joined cell's furthest atom, of Ca, moved 3.02 Å; less sure, for charge in r²SCAN's own bands, a negative barrier, a rearranged joined cell and a rearranged bare slab)", "in the same DFT with Ca₃GeO ending in Ca₂, Ca₂Ge₂O₂ at 1.8 Å (the cut goes through a plane of Ca₄, and leaves it partly filled, with Ca₂) and Mo₃Ga ending in Ga, Mo₂ at 0.9 Å, Mo₂ at 1.7 Å, Mo₂ at 2.6 Å (the cut goes through a plane of Ga₂, and leaves it partly filled, with Ga), which ranks 0.41 J/m² behind: electron barrier 0.93 eV, hole barrier −0.32 eV, dipole +2.37 eV and work of separation 1.82 J/m², with a bare ionisation energy of 1.96 eV for Ca₃GeO, a bare work function of 4.65 eV for Mo₃Ga and Ga–Ge nearest across (its joined cell's furthest atom, of Ca, moved 3.28 Å; less sure, for charge in r²SCAN's own bands, a negative barrier, a rearranged joined cell and a rearranged bare slab)", "another pair of endings ties with the first, in this ranking or in the potential's alone, so its values could have come first"], "bonding": "shortest distance across 2.37 Å (Mo–O, the film's atom first); contacts within 1.17 times their covalent radii and 0.7 Å of both atoms' shortest: Mo–O 3.2 per nm² at 2.37–2.38 Å, Mo–Ge 3.2 per nm² at 2.69–2.70 Å, Mo–Ca 22.4 per nm² at 2.96–3.80 Å", "structure": {"cell_A": [[6.646, 0.0, 0.0], [-0.031, 9.411, 0.0], [0.0, 0.0, 50.4]], "symbols": "Ca Ca Ca Ge O O Ge Ca Ca Ca Ca Ca Ca Ge O O Ge Ca Ca Ca Ca Ca Ca Ge O O Ge Ca Ca Ca Ca Ca Ca Ge O O Ge Ca Ca Ca Ca Ca Ca Ge O O Ge Ca Ca Ca Ca Ca Ca Ge O O Ge Ca Ca Ca Ca Ca Ca Ge O O Ge Ca Ca Ca Ga Ga Mo Mo Mo Mo Mo Mo Ga Ga Mo Mo Mo Mo Mo Mo Ga Ga Mo Mo Mo Mo Mo Mo Ga Ga Mo Mo Mo Mo Mo Mo Ga Ga Mo Mo Mo Mo Mo Mo Ga Ga Mo Mo Mo Mo Mo Mo Ga Ga Mo Mo Mo Mo Mo Mo Ga Ga Mo Mo Mo Mo Mo Mo", "substrate_atoms": 70, "positions_from_the_learned_potential_A": [[4.38, 9.37, 6.68], [2.3, 4.64, 6.69], [6.58, 6.98, 7.83], [3.36, 6.98, 8.06], [0.32, 4.64, 7.88], [6.35, 9.33, 7.87], [3.34, 2.27, 8.04], [0.11, 2.27, 7.91], [4.92, 4.6, 9.31], [1.77, 9.24, 9.31], [1.56, 4.78, 9.79], [5.13, 9.37, 9.8], [3.22, 2.29, 11.12], [0.04, 2.29, 11.22], [3.3, 9.36, 11.24], [3.38, 4.64, 11.24], [0.02, 7.01, 11.22], [3.47, 7.0, 11.31], [1.52, 9.36, 12.72], [5.15, 4.45, 12.73], [4.88, 0.15, 13.01], [1.83, 4.66, 13.01], [6.51, 7.01, 14.39], [3.34, 7.01, 14.53], [0.02, 4.66, 14.53], [0.0, 9.37, 14.53], [3.35, 2.32, 14.54], [0.17, 2.31, 14.68], [4.85, 4.67, 16.05], [1.8, 9.17, 16.05], [1.53, 4.87, 16.34], [5.13, 9.37, 16.34], [3.2, 2.32, 17.71], [0.02, 2.31, 17.85], [3.32, 9.38, 17.85], [3.33, 4.67, 17.85], [-0.0, 7.03, 17.86], [3.47, 7.03, 18.0], [1.51, 9.38, 19.37], [5.13, 4.48, 19.37], [4.86, 0.17, 19.66], [1.81, 4.68, 19.66], [6.5, 7.04, 21.03], [3.32, 7.03, 21.17], [0.0, 4.68, 21.18], [-0.01, 9.39, 21.18], [3.33, 2.34, 21.18], [0.15, 2.33, 21.32], [4.84, 4.69, 22.69], [1.79, 9.19, 22.7], [1.52, 4.89, 22.98], [5.11, 9.4, 22.98], [3.3, 2.34, 24.43], [6.63, 2.37, 24.47], [3.29, 9.39, 24.49], [3.26, 4.71, 24.49], [-0.02, 7.06, 24.46], [3.46, 7.05, 24.61], [1.42, 0.0, 25.9], [4.92, 4.63, 26.34], [4.89, 0.06, 26.43], [1.45, 4.68, 26.01], [6.5, 7.04, 28.25], [3.44, 7.05, 27.6], [0.02, 4.69, 27.93], [-0.01, 9.4, 27.94], [3.38, 2.36, 27.58], [6.58, 2.35, 28.31], [2.26, 4.73, 28.84], [2.21, 9.39, 28.8], [3.01, 9.41, 43.71], [6.3, 2.35, 43.72], [2.26, 2.35, 42.87], [0.41, 9.41, 42.87], [4.67, 1.17, 41.89], [4.66, 3.53, 41.89], [0.56, 2.35, 41.09], [2.1, 9.41, 41.09], [6.31, 9.41, 40.14], [3.0, 2.35, 40.15], [5.5, 2.35, 39.25], [3.81, 9.41, 39.25], [1.35, 1.17, 38.36], [1.34, 3.53, 38.36], [3.83, 2.35, 37.46], [5.48, 9.41, 37.46], [2.98, 9.41, 36.55], [6.33, 2.35, 36.55], [2.16, 2.35, 35.64], [0.5, 9.41, 35.64], [4.67, 1.17, 34.76], [4.66, 3.53, 34.77], [0.48, 2.35, 33.85], [2.21, 0.0, 33.86], [6.24, 9.41, 32.99], [3.06, 2.35, 32.98], [5.47, 2.35, 31.86], [3.87, 0.0, 31.86], [1.34, 1.18, 31.34], [1.33, 3.52, 31.35], [3.62, 2.35, 30.22], [5.82, 9.39, 30.2], [3.02, 4.71, 43.71], [6.29, 7.05, 43.72], [2.24, 7.06, 42.87], [0.42, 4.7, 42.87], [4.65, 5.88, 41.89], [4.65, 8.23, 41.89], [0.54, 7.06, 41.09], [2.12, 4.7, 41.09], [6.33, 4.71, 40.14], [2.98, 7.06, 40.15], [5.48, 7.06, 39.25], [3.82, 4.71, 39.25], [1.33, 5.88, 38.36], [1.32, 8.23, 38.36], [3.82, 7.06, 37.46], [5.49, 4.7, 37.46], [3.0, 4.7, 36.55], [6.31, 7.06, 36.55], [2.14, 7.06, 35.64], [0.52, 4.7, 35.64], [4.65, 5.88, 34.76], [4.65, 8.23, 34.76], [0.47, 7.06, 33.85], [2.2, 4.7, 33.87], [6.26, 4.7, 33.0], [3.05, 7.06, 32.98], [5.46, 7.05, 31.87], [3.85, 4.71, 31.87], [1.32, 5.89, 31.36], [1.31, 8.22, 31.35], [3.62, 7.07, 30.24], [5.83, 4.69, 30.21]], "relaxed_positions_A": [[4.38, 9.37, 6.68], [2.3, 4.64, 6.69], [6.58, 6.98, 7.83], [3.36, 6.98, 8.06], [0.32, 4.64, 7.88], [6.35, 9.33, 7.87], [3.34, 2.27, 8.04], [0.11, 2.27, 7.91], [4.92, 4.6, 9.31], [1.77, 9.24, 9.31], [1.56, 4.78, 9.79], [5.13, 9.37, 9.8], [3.22, 2.29, 11.12], [0.04, 2.29, 11.22], [3.3, 9.36, 11.24], [3.38, 4.64, 11.24], [0.02, 7.01, 11.22], [3.47, 7.0, 11.31], [1.52, 9.36, 12.72], [5.15, 4.45, 12.73], [4.88, 0.15, 13.01], [1.83, 4.66, 13.01], [6.51, 7.01, 14.39], [3.34, 7.01, 14.53], [0.02, 4.66, 14.53], [0.0, 9.37, 14.53], [3.35, 2.32, 14.54], [0.17, 2.31, 14.68], [4.85, 4.67, 16.05], [1.8, 9.17, 16.05], [1.53, 4.87, 16.34], [5.13, 9.37, 16.34], [3.2, 2.32, 17.71], [0.02, 2.31, 17.85], [3.32, 9.38, 17.85], [3.33, 4.67, 17.85], [-0.0, 7.03, 17.86], [3.47, 7.03, 18.0], [1.51, 9.38, 19.37], [5.13, 4.48, 19.37], [4.86, 0.17, 19.66], [1.81, 4.68, 19.66], [6.5, 7.04, 21.03], [3.32, 7.03, 21.17], [0.0, 4.68, 21.18], [-0.01, 9.39, 21.18], [3.33, 2.34, 21.18], [0.15, 2.33, 21.32], [4.84, 4.69, 22.69], [1.79, 9.19, 22.7], [1.52, 4.89, 22.98], [5.11, 9.4, 22.98], [3.29, 2.34, 24.42], [6.61, 2.37, 24.51], [3.28, 9.39, 24.48], [3.26, 4.71, 24.49], [-0.03, 7.06, 24.5], [3.43, 7.05, 24.58], [1.42, 0.01, 25.9], [4.92, 4.64, 26.3], [4.89, 0.05, 26.4], [1.45, 4.67, 26.03], [6.48, 7.04, 28.21], [3.39, 7.04, 27.58], [-0.01, 4.69, 27.99], [-0.04, 9.41, 27.99], [3.34, 2.36, 27.56], [6.53, 2.35, 28.27], [2.25, 4.71, 28.86], [2.2, 9.39, 28.82], [3.03, 9.41, 43.81], [6.32, 2.34, 43.81], [2.28, 2.35, 42.96], [0.42, 9.41, 42.96], [4.69, 1.17, 41.98], [4.68, 3.52, 41.98], [0.58, 2.35, 41.19], [2.12, 9.41, 41.19], [6.33, 9.41, 40.24], [3.02, 2.35, 40.24], [5.52, 2.35, 39.35], [3.83, 9.41, 39.35], [1.37, 1.17, 38.45], [1.36, 3.53, 38.45], [3.85, 2.35, 37.56], [5.49, 9.41, 37.56], [3.0, 9.41, 36.64], [6.35, 2.35, 36.64], [2.19, 2.35, 35.7], [0.52, 9.41, 35.7], [4.69, 1.17, 34.83], [4.68, 3.53, 34.84], [0.51, 2.35, 33.9], [2.23, -0.0, 33.92], [6.23, 9.41, 33.03], [3.09, 2.35, 33.03], [5.5, 2.35, 31.87], [3.86, 0.0, 31.89], [1.34, 1.18, 31.4], [1.33, 3.52, 31.4], [3.65, 2.34, 30.24], [5.83, 9.39, 30.23], [3.04, 4.7, 43.81], [6.31, 7.05, 43.81], [2.26, 7.06, 42.96], [0.44, 4.7, 42.96], [4.67, 5.88, 41.98], [4.67, 8.23, 41.98], [0.56, 7.06, 41.19], [2.14, 4.7, 41.19], [6.35, 4.7, 40.24], [3.0, 7.06, 40.24], [5.5, 7.06, 39.35], [3.84, 4.7, 39.35], [1.35, 5.88, 38.45], [1.34, 8.23, 38.45], [3.83, 7.06, 37.56], [5.51, 4.7, 37.56], [3.02, 4.7, 36.64], [6.33, 7.05, 36.64], [2.17, 7.06, 35.7], [0.53, 4.7, 35.7], [4.67, 5.88, 34.83], [4.66, 8.23, 34.84], [0.49, 7.06, 33.91], [2.21, 4.7, 33.92], [6.25, 4.7, 33.04], [3.07, 7.06, 33.03], [5.49, 7.05, 31.88], [3.84, 4.7, 31.9], [1.32, 5.88, 31.41], [1.32, 8.23, 31.4], [3.64, 7.07, 30.26], [5.85, 4.7, 30.23]], "largest_force_eV_per_A": 0.036}, "notes_on_the_results": {"warnings": ["Ca₃GeO's bare levels, and so the dipole, are those of its partly filled plane, and may be far from a real surface's. So may the line-up, where the crystals hardly bond.", "The Fermi level has reached r²SCAN's own valence band, whose carriers hold it back, so the barriers are less sure. The edges are read just behind the relaxed atoms.", "A negative barrier's size isn't reliable, since the edges were corrected after the charge had settled, and the k-mesh misses the band's extremum. It means that there is little or no barrier, and that the other is about the gap.", "The joined cell has rearranged, moving an atom of Ca in Ca₃GeO by 2.6 Å, and another search could end elsewhere."]}, "run_times": ["structure search with the learned potential PET-MAD and D3 (134 atoms): 479 s on 16 vCPUs (AMD EPYC).", "r²SCAN+rVV10 potentials and edges of a bulk crystal in our DFT code (10 atoms): 11 s on 16 vCPUs (AMD EPYC).", "HSE06 band edges of a bulk crystal in our DFT code (10 atoms): 8 s on 16 vCPUs (AMD EPYC).", "r²SCAN+rVV10 relaxation of a slab in our DFT code, 5 runs (64 to 134 atoms): 157 to 1,001 s each on 16 vCPUs (Intel Xeon).", "r²SCAN+rVV10 single point of a slab in our DFT code, 3 runs (134 atoms): 198 to 339 s each on 60 vCPUs (AMD EPYC).", "r²SCAN+rVV10 relaxation of a slab in our DFT code, 2 runs (70 atoms): 450 to 712 s each on 16 vCPUs (Intel Xeon).", "r²SCAN+rVV10 single point of a slab in our DFT code, 2 runs (70 atoms): 527 to 575 s each on 16 vCPUs (Intel Xeon).", "r²SCAN+rVV10 single point of a slab in our DFT code, 2 runs (64 atoms): 113 to 125 s each on 16 vCPUs (Intel Xeon)."]}